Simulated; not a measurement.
{"formula": "Sb16Se3", "space_group": "R-3m", "property": "plasma frequency and Fermi velocity", "method": {"name": "r²SCAN+rVV10", "program": "The DFT code and BoltzTraP2 26.3.1", "known_error": "In our tests on 28 metals, its plasma frequencies missed the measured ones by 13% in the median and were mostly too high, most of all in the magnets Fe and FeSn, at 1.7 and 2.6 times the measured."}, "notes": ["BoltzTraP2 interpolated the bands from 13786 irreducible k-points. The sums over the Fermi surface are at 300 K, without spin–orbit coupling. The plasma frequency is Drude's, unscreened. All electrons are taken to have one mean free path λ, which isn't calculated. Correlations that make electrons heavier are left out."], "caution": "The crystal's structure or ground state is in some doubt; see the notes after the results.", "values": {"plasma_frequency_eV": 1.62, "rms_fermi_velocity_1e5_m_per_s": 5.39, "resistivity_times_mean_free_path_1e-16_ohm_m2": 110, "lowest_plasma_frequency_eV": 1.3, "highest_plasma_frequency_eV": 1.76, "resistivity_times_mean_free_path_along_best_axis_1e-16_ohm_m2": 93.1, "resistivity_times_mean_free_path_along_worst_axis_1e-16_ohm_m2": 170}, "structure": {"cell": {"a": 4.266, "c": 107.559}, "sites": [["Sb", "6c", 0, 0, 0.0515], ["Sb", "6c", 0, 0, 0.1021], ["Sb", "6c", 0, 0, 0.1595], ["Sb", "6c", 0, 0, 0.2096], ["Sb", "6c", 0, 0, 0.2675], ["Sb", "6c", 0, 0, 0.3173], ["Sb", "6c", 0, 0, 0.4211], ["Sb", "6c", 0, 0, 0.4713], ["Se", "3a", 0, 0, 0], ["Se", "6c", 0, 0, 0.3628]], "relaxed_in": "r²SCAN+rVV10", "starting_structure": "a guess, made by putting other elements into another crystal's structure, and relaxing or resizing it with learned potentials"}, "ground_state": {"method": "r²SCAN+rVV10", "program": "dft", "energy_above_hull_meV_per_atom": 13, "magnetic_order": "none"}, "notes_on_the_results": {"notes": ["The plasma frequency is 1.76 eV in the ab plane and 1.30 along c, with a root mean square of 1.62. On their own k-mesh, these sums have 0.10 states per eV and atom at the Fermi level.", "The resistivity times λ is 93.1 × 10⁻¹⁶ Ω m² in the ab plane and 170 along c, with a harmonic mean of 110.", "The remaining notes are on the crystal's structure and ground state.", "The ground state's bands, in r²SCAN+rVV10, touch or overlap only slightly, and that functional can close a real gap."]}, "run_times": {"this_property": ["r²SCAN+rVV10 single point with band energies, 33 runs (19 atoms, 100 k-points): from 16 s (bands at 21 k-points) to 8.7 min (bands at 1,051 k-points) on 16 vCPUs (AMD EPYC), summing to 1.7 h.", "BoltzTraP2, band interpolation and Boltzmann transport, 6 runs (19 atoms): from 2 s (8 bands, 21 irreducible k-points) to 30 s (10 bands, 2,312 irreducible k-points) on 4 vCPUs (Intel Xeon), summing to 48 s.", "BoltzTraP2, band interpolation and Boltzmann transport, 2 runs (19 atoms, 10 bands): 2.4 min (6,302 irreducible k-points) and 17 min (13,786 irreducible k-points) on 32 vCPUs (AMD EPYC).", "Together these used 37 vCPU-hours."]}}